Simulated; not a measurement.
{"material": "Fm-3m NbC(100) on R3m InGaZnO₄(11-20)", "family": "metals on semiconductors and insulators", "design": {"substrate": "InGaZnO4", "film": "NbC", "fit": 1}, "method": "One abrupt interface between two stoichiometric slabs in vacuum, at 0 K, with the film strained to the substrate. Indices are on the axes of each space group's standard setting. Each crystal was relaxed beforehand in r²SCAN+rVV10 in VASP. The learned potential PET-MAD ranked its faces and endings, and with D3 chose the arrangement, and but for magnetic metals and some other magnets set the film's thinning and inner displacements and each slab's far face, which DFT holds as they are. r²SCAN+rVV10 in our DFT code (PAW, 480 eV, dipole correction) relaxed up to 6 Å on each side of the interface, and the same atoms of each slab alone, for up to three pairs of endings. The values are those of the pair with the highest work of separation less the cost of its two cuts, which is the potential's less what the bare slabs gain in DFT. Band edges are those of the unstrained bulk crystals in HSE06, plus any spin–orbit shift from r²SCAN in VASP, lined up by the atoms' potentials in each slab's middle, and followed to the interface along any field there.", "check_against_measurements": {"summary": "The barriers were compared with published measurements on 249 pairs, whatever face was measured and with a pair's two barriers related by its measured gap, and were 0.45 eV off for electrons and 0.53 for holes (root mean square), with the largest misses on wide gaps. Their differences between two substrates under one metal beat predicting none, though for electrons only narrowly without the gaps of over 5 eV, but those between two metals on one substrate didn't: they were 0.44 eV off against 0.38, though 70% of those measured at 0.2 eV or more had the right sign. The works were compared with those of 62 pairs, mostly from liquid drops on ceramics or glass and then raised by 28% (the median by which the solid metals' calculated surface energies exceed their liquids' measured surface tensions), and were 0.76 J/m² too high on average, most of all on nitrides, SiC and diamond, and their differences were worse than predicting none (1.04 against 0.54 J/m²). The dipole is unchecked. Where two metals' barriers were calculated to differ by 0.65 eV or more, the measured difference was typically a third of that, so a ranking of metals is the calculation's, and may not hold in real contacts. The 25 electron barriers that were calculated at 0.6 eV or less, with 1.5 eV or more for holes, were 0.5 eV too low on average. About a fifth of the library was added after this comparison: most of its magnets, ordered alloys and semimetals, every crystal of over 24 atoms, and those with Pr, Nd or a noble gas. Eleven electron barriers with those metals, seven of them Cr's, were then 0.77 eV off, or 0.43 without Cr on BN, which was 2.2 eV too low. Three more were stopped unfinished.", "properties": {"electron barrier": {"bar": "missed, with an error in a change of substrate of 0.63 eV, against a bar of 0.40 and 1.31 for predicting no change", "least_change_taken_as_resolved": "0.65 eV"}, "hole barrier": {"bar": "missed, with an error in a change of substrate of 0.80 eV, against a bar of 0.40 and 1.71 for predicting no change", "least_change_taken_as_resolved": "0.8 eV"}}, "failed": {"a barrier's change between two metals on one substrate": "an error of 0.44 eV, against a bar of 0.40 and 0.38 for predicting no change", "work of separation": "an error in a change of 1.04 J/m², against a bar of 0.45 and 0.54 for predicting no change"}}, "warnings": ["InGaZnO₄ is a small ordered cell, which stands for a crystal whose mixed atoms are usually disordered. Its gap and band edges may differ from a random one's by a few tenths of an eV.", "Nothing tests how far the two crystals would react in time, or whether this interface could be grown. Other faces, endings or oxygen contents can give very different values."], "caution": "Some of these results are doubtful; see the notes after them.", "substrate": {"formula": "InGaZnO4", "space_group": "R3m", "lattice_lengths_A": [3.31, 3.31, 25.721], "face": "(11-20)", "cells_in_the_ending": 1, "outer_planes_before_relaxing": "InGaZnO₄, InGaZnO₄ at 1.7 Å", "on_the_relaxed_bare_face": "each element's outermost atom lies at a depth of 0.0 Å for O, 0.3 Å for In, 0.3 Å for Ga and 0.4 Å for Zn", "hse06_gap_eV": 2.99, "r2scan_rvv10_gap_without_spin_orbit_coupling_eV": 1.71, "spin_orbit_coupling_included": true, "bare_ionisation_energy_eV": 7.15, "bare_electron_affinity_eV": 4.16}, "film": {"formula": "NbC", "space_group": "Fm-3m", "lattice_lengths_A": [4.475, 4.475, 4.475], "face": "(100)", "cells_in_the_ending": 1, "outer_planes_before_relaxing": "NbC, NbC at 2.2 Å", "on_the_relaxed_bare_face": "each element's outermost atom lies at a depth of 0.0 Å for C and 0.2 Å for Nb", "note": "The lattice lengths are the unstrained crystal's, and the bare levels the strained film's.", "bare_work_function_eV": 3.63}, "fit": "10 cells of NbC(100) on 2 of InGaZnO₄(11-20), with [010] along [1-10-1], in 98.3 Å² and 274 atoms; the film is strained by +0.7% and −2.5% in the plane and +0.4% along its normal", "values": {"electron_barrier_eV": 0.03, "hole_barrier_eV": 2.96, "work_of_separation_J_per_m2": 1.63, "shortest_distance_across_A": 2.07, "interface_dipole_eV": -0.56}, "standard_errors": {"electron_barrier_eV": 0.2, "hole_barrier_eV": 0.2, "interface_dipole_eV": 0.2}, "definitions": {"electron_barrier_eV": "The substrate's conduction edge less the Fermi level.", "hole_barrier_eV": "The Fermi level less the substrate's valence edge.", "work_of_separation_J_per_m2": "The energy to part the interface into two relaxed slabs, with the film still strained.", "shortest_distance_across_A": "The shortest distance between an atom of the substrate and one of the film.", "interface_dipole_eV": "How far joining raises the film's levels against the substrate's, from where a common vacuum level puts them.", "standard_errors": "Rough allowances for tied endings, a field in a slab, charge in r²SCAN's bands or a semimetal's gap on the k-mesh. They aren't statistical, and leave out the method's own error."}, "search": ["the learned potential PET-MAD, with D3's dispersion, relaxed 32 placings, and has a work of separation of 1.65 J/m² for this one", "InGaZnO₄ ends, before relaxing and in one cell of its face, in InGaZnO₄, InGaZnO₄ at 1.7 Å", "NbC ends, before relaxing and in one cell of its face, in NbC, NbC at 2.2 Å"], "other_endings": [], "bonding": "shortest distance across 2.07 Å (Nb–O, the film's atom first); contacts within 1.17 times their covalent radii and 0.7 Å of both atoms' shortest: Nb–O 7.1 per nm² at 2.07–2.47 Å, C–Ga 1.0 per nm² at 2.13 Å, C–Zn 2.0 per nm² at 2.25–2.27 Å, C–In 1.0 per nm² at 2.54 Å, Nb–In 2.0 per nm² at 2.70–2.90 Å, Nb–Zn 1.0 per nm² at 2.86 Å", "structure": {"cell_A": [[1.911, 8.574, 0.0], [-11.466, 0.0, 0.0], [0.0, 0.0, 43.2]], "symbols": "Zn In Ga O O O O Zn In Ga O O O O Zn In Ga O O O O Zn In Ga O O O O Zn In Ga O O O O Zn In Ga O O O O Zn In Ga O O O O Zn In Ga O O O O Zn In Ga O O O O Zn In Ga O O O O Zn In Ga O O O O Zn In Ga O O O O Zn In Ga O O O O Zn In Ga O O O O Zn In Ga O O O O Zn In Ga O O O O Zn In Ga O O O O Zn In Ga O O O O Zn In Ga O O O O Zn In Ga O O O O Zn In Ga O O O O Zn In Ga O O O O Nb C Nb C Nb C Nb C Nb C Nb C Nb C Nb C Nb C Nb C Nb C Nb C Nb C Nb C Nb C Nb C Nb C Nb C Nb C Nb C Nb C Nb C Nb C Nb C Nb C Nb C Nb C Nb C Nb C Nb C Nb C Nb C Nb C Nb C Nb C Nb C Nb C Nb C Nb C Nb C Nb C Nb C Nb C Nb C Nb C Nb C Nb C Nb C Nb C Nb C Nb C Nb C Nb C Nb C Nb C Nb C Nb C Nb C Nb C Nb C", "substrate_atoms": 154, "positions_from_the_learned_potential_A": [[-11.1, 0.28, 6.88], [-3.8, 3.44, 6.77], [-2.1, 6.02, 6.78], [-3.95, 5.73, 6.65], [-1.9, 7.83, 6.54], [-1.84, 4.18, 6.51], [0.31, 2.14, 6.62], [-0.9, 8.57, 8.16], [-0.93, 3.05, 8.18], [0.92, 6.09, 8.26], [-0.96, 6.1, 8.32], [1.03, 8.07, 8.15], [-4.85, 4.14, 8.49], [-2.82, 2.0, 8.18], [-9.53, 8.55, 9.93], [-3.82, 2.96, 9.94], [-1.92, 6.05, 9.94], [-3.82, 6.18, 9.92], [-1.86, 8.07, 9.87], [-1.95, 4.1, 9.9], [-0.02, 1.94, 9.91], [-2.87, 0.01, 11.57], [-0.96, 3.03, 11.57], [0.96, 6.06, 11.57], [-0.96, 6.07, 11.57], [0.96, 8.02, 11.57], [-4.78, 4.11, 11.57], [-2.87, 1.97, 11.57], [-0.0, 0.01, 13.22], [-3.82, 3.03, 13.22], [-1.91, 6.06, 13.22], [-3.82, 6.07, 13.22], [-1.91, 8.02, 13.22], [-1.91, 4.11, 13.22], [0.0, 1.97, 13.22], [-2.87, 0.01, 14.88], [-0.96, 3.03, 14.88], [0.96, 6.06, 14.88], [-0.96, 6.07, 14.88], [0.96, 8.02, 14.88], [-4.78, 4.11, 14.88], [-2.87, 1.97, 14.88], [-0.0, 0.01, 16.53], [-3.82, 3.03, 16.53], [-1.91, 6.06, 16.53], [-3.82, 6.07, 16.53], [-1.91, 8.02, 16.53], [-1.91, 4.11, 16.53], [0.0, 1.97, 16.53], [-2.87, 0.01, 18.19], [-0.96, 3.03, 18.19], [0.96, 6.06, 18.19], [-0.96, 6.07, 18.19], [0.96, 8.02, 18.19], [-4.78, 4.11, 18.19], [-2.87, 1.97, 18.19], [0.0, 0.01, 19.82], [-3.8, 3.0, 19.8], [-1.9, 6.05, 19.79], [-3.8, 6.02, 19.81], [-1.91, 8.07, 19.86], [-1.88, 4.09, 19.94], [0.01, 1.99, 19.89], [-0.95, 8.54, 21.55], [-0.87, 3.02, 21.61], [0.99, 6.15, 21.54], [-0.91, 6.23, 21.38], [1.01, 8.12, 21.59], [-4.88, 3.97, 21.38], [-2.78, 1.97, 21.54], [-11.19, 0.02, 23.1], [-3.93, 3.01, 23.03], [-2.03, 5.97, 22.9], [-3.88, 5.75, 22.97], [-2.05, 7.8, 23.24], [-1.05, 4.48, 23.34], [0.33, 1.99, 23.15], [-5.37, 0.28, 6.88], [-9.53, 3.44, 6.77], [-7.84, 6.02, 6.78], [-9.68, 5.73, 6.65], [-7.63, 7.83, 6.54], [-7.58, 4.18, 6.51], [-5.42, 2.14, 6.62], [-6.64, 8.57, 8.16], [-6.66, 3.05, 8.18], [-4.81, 6.09, 8.26], [-6.7, 6.1, 8.32], [-4.71, 8.07, 8.15], [0.88, 4.14, 8.49], [-8.55, 2.0, 8.18], [-3.8, 8.55, 9.93], [-9.55, 2.96, 9.94], [-7.65, 6.05, 9.94], [-9.55, 6.18, 9.92], [-7.6, 8.07, 9.87], [-7.68, 4.1, 9.9], [-5.75, 1.94, 9.91], [-8.6, 0.01, 11.57], [-6.69, 3.03, 11.57], [-4.78, 6.06, 11.57], [-6.69, 6.07, 11.57], [-4.78, 8.02, 11.57], [-10.51, 4.11, 11.57], [-8.6, 1.97, 11.57], [-5.73, 0.01, 13.22], [-9.55, 3.03, 13.22], [-7.64, 6.06, 13.22], [-9.55, 6.07, 13.22], [-7.64, 8.02, 13.22], [-7.64, 4.11, 13.22], [-5.73, 1.97, 13.22], [-8.6, 0.01, 14.88], [-6.69, 3.03, 14.88], [-4.78, 6.06, 14.88], [-6.69, 6.07, 14.88], [-4.78, 8.02, 14.88], [-10.51, 4.11, 14.88], [-8.6, 1.97, 14.88], [-5.73, 0.01, 16.53], [-9.55, 3.03, 16.53], [-7.64, 6.06, 16.53], [-9.55, 6.07, 16.53], [-7.64, 8.02, 16.53], [-7.64, 4.11, 16.53], [-5.73, 1.97, 16.53], [-8.6, 0.01, 18.19], [-6.69, 3.03, 18.19], [-4.78, 6.06, 18.19], [-6.69, 6.07, 18.19], [-4.78, 8.02, 18.19], [-10.51, 4.11, 18.19], [-8.6, 1.97, 18.19], [-3.81, 8.56, 19.8], [-9.55, 3.05, 19.8], [-7.66, 6.05, 19.82], [-9.56, 6.15, 19.85], [-7.63, 8.04, 19.86], [-7.65, 4.1, 19.85], [-5.74, 1.94, 19.83], [-8.54, 0.04, 21.43], [-6.71, 2.94, 21.5], [-4.82, 5.95, 21.4], [-6.71, 6.03, 21.47], [-4.78, 7.94, 21.42], [-10.46, 4.21, 21.44], [-8.61, 2.01, 21.5], [-3.98, 8.32, 23.11], [-9.49, 3.29, 23.04], [-7.53, 6.08, 23.16], [-9.42, 6.25, 23.15], [-7.29, 8.06, 23.22], [-7.56, 4.11, 23.22], [-5.84, 1.73, 23.2], [-7.29, 6.1, 36.47], [-5.09, 5.67, 36.69], [-5.09, 5.67, 34.34], [-7.29, 6.1, 34.39], [-7.29, 6.1, 32.14], [-5.09, 5.67, 32.14], [-5.11, 5.7, 29.8], [-7.29, 6.1, 29.86], [-7.29, 6.11, 27.55], [-5.07, 5.71, 27.57], [-4.97, 5.7, 25.48], [-7.24, 6.09, 25.26], [-10.92, 0.1, 36.47], [-6.81, 8.24, 36.69], [-6.81, 8.24, 34.34], [-10.92, 0.1, 34.39], [-10.92, 0.1, 32.14], [-6.81, 8.24, 32.14], [-6.82, 8.24, 29.78], [-10.92, 0.08, 29.89], [-10.89, 0.04, 27.63], [-6.81, 8.24, 27.53], [-6.81, 8.29, 25.31], [-11.01, 0.04, 25.32], [-8.25, 1.82, 36.47], [-6.05, 1.39, 36.69], [-6.05, 1.38, 34.34], [-8.25, 1.81, 34.39], [-8.25, 1.81, 32.14], [-6.05, 1.38, 32.14], [-6.08, 1.39, 29.82], [-8.25, 1.81, 29.88], [-8.24, 1.81, 27.58], [-6.06, 1.42, 27.57], [-6.05, 1.48, 25.31], [-8.28, 1.82, 25.23], [-9.97, 4.39, 36.47], [-7.77, 3.96, 36.69], [-7.77, 3.96, 34.34], [-9.97, 4.38, 34.39], [-9.97, 4.39, 32.14], [-7.77, 3.96, 32.14], [-7.77, 3.96, 29.81], [-9.97, 4.37, 29.88], [-9.97, 4.34, 27.6], [-7.78, 3.97, 27.6], [-7.69, 3.93, 25.44], [-10.0, 4.3, 25.27], [-0.22, 6.96, 36.47], [-9.49, 6.53, 36.69], [-9.49, 6.53, 34.34], [-0.22, 6.96, 34.39], [-0.22, 6.96, 32.14], [-9.49, 6.53, 32.14], [-9.47, 6.51, 29.8], [-0.22, 6.95, 29.91], [-0.22, 6.89, 27.67], [-9.49, 6.48, 27.57], [-9.61, 6.47, 25.39], [-0.23, 6.93, 25.33], [-3.85, 0.96, 36.47], [-1.65, 0.53, 36.69], [-1.65, 0.53, 34.34], [-3.85, 0.96, 34.39], [-3.85, 0.96, 32.14], [-1.65, 0.53, 32.14], [-1.64, 0.51, 29.85], [-3.86, 0.96, 29.93], [-3.92, 0.98, 27.71], [-1.66, 0.5, 27.67], [-1.69, 0.52, 25.64], [-3.83, 1.01, 25.43], [-1.17, 2.67, 36.47], [-10.44, 2.24, 36.69], [-10.44, 2.24, 34.34], [-1.18, 2.67, 34.39], [-1.18, 2.67, 32.14], [-10.44, 2.24, 32.14], [-10.43, 2.23, 29.82], [-1.18, 2.66, 29.95], [-1.17, 2.69, 27.74], [-10.46, 2.2, 27.61], [-10.57, 2.18, 25.49], [-1.24, 2.62, 25.47], [-2.89, 5.25, 36.47], [-0.7, 4.81, 36.69], [-0.7, 4.81, 34.34], [-2.9, 5.24, 34.39], [-2.9, 5.24, 32.14], [-0.7, 4.81, 32.14], [-0.69, 4.82, 29.85], [-2.9, 5.25, 29.93], [-2.85, 5.27, 27.7], [-0.69, 4.79, 27.61], [-0.75, 4.75, 25.36], [-2.85, 5.28, 25.44], [-4.61, 7.82, 36.47], [-2.42, 7.39, 36.69], [-2.42, 7.39, 34.34], [-4.62, 7.81, 34.39], [-4.62, 7.81, 32.14], [-2.42, 7.39, 32.14], [-2.43, 7.4, 29.83], [-4.62, 7.83, 29.86], [-4.62, 7.88, 27.58], [-2.41, 7.41, 27.63], [-2.34, 7.48, 25.46], [-4.6, 7.86, 25.18], [-5.57, 3.53, 36.47], [-3.37, 3.1, 36.69], [-3.37, 3.1, 34.34], [-5.57, 3.53, 34.39], [-5.57, 3.53, 32.14], [-3.37, 3.1, 32.14], [-3.39, 3.11, 29.91], [-5.58, 3.54, 29.92], [-5.59, 3.54, 27.67], [-3.38, 3.12, 27.77], [-3.35, 3.11, 25.67], [-5.53, 3.6, 25.38]], "relaxed_positions_A": [[-11.1, 0.28, 6.88], [-3.8, 3.44, 6.77], [-2.1, 6.02, 6.78], [-3.95, 5.73, 6.65], [-1.9, 7.83, 6.54], [-1.84, 4.18, 6.51], [0.31, 2.14, 6.62], [-0.9, 8.57, 8.16], [-0.93, 3.05, 8.18], [0.92, 6.09, 8.26], [-0.96, 6.1, 8.32], [1.03, 8.07, 8.15], [-4.85, 4.14, 8.49], [-2.82, 2.0, 8.18], [-9.53, 8.55, 9.93], [-3.82, 2.96, 9.94], [-1.92, 6.05, 9.94], [-3.82, 6.18, 9.92], [-1.86, 8.07, 9.87], [-1.95, 4.1, 9.9], [-0.02, 1.94, 9.91], [-2.87, 0.01, 11.57], [-0.96, 3.03, 11.57], [0.96, 6.06, 11.57], [-0.96, 6.07, 11.57], [0.96, 8.02, 11.57], [-4.78, 4.11, 11.57], [-2.87, 1.97, 11.57], [0.0, 0.01, 13.22], [-3.82, 3.03, 13.22], [-1.91, 6.06, 13.22], [-3.82, 6.07, 13.22], [-1.91, 8.02, 13.22], [-1.91, 4.11, 13.22], [0.0, 1.97, 13.22], [-2.87, 0.01, 14.88], [-0.96, 3.03, 14.88], [0.96, 6.06, 14.88], [-0.96, 6.07, 14.88], [0.96, 8.02, 14.88], [-4.78, 4.11, 14.88], [-2.87, 1.97, 14.88], [0.0, 0.01, 16.53], [-3.82, 3.03, 16.53], [-1.91, 6.06, 16.53], [-3.82, 6.07, 16.53], [-1.91, 8.02, 16.53], [-1.91, 4.11, 16.53], [0.0, 1.97, 16.53], [-2.87, 0.01, 18.19], [-0.96, 3.03, 18.19], [0.96, 6.06, 18.19], [-0.96, 6.07, 18.19], [0.96, 8.02, 18.19], [-4.78, 4.11, 18.19], [-2.87, 1.97, 18.19], [-0.0, 0.03, 19.84], [-3.8, 3.0, 19.81], [-1.9, 6.05, 19.8], [-3.8, 6.01, 19.8], [-1.92, 8.05, 19.83], [-1.88, 4.09, 19.93], [0.01, 2.0, 19.87], [-0.96, 8.5, 21.56], [-0.88, 3.02, 21.63], [1.0, 6.15, 21.55], [-0.91, 6.23, 21.37], [1.02, 8.12, 21.58], [-4.86, 3.97, 21.4], [-2.77, 1.92, 21.46], [-11.15, 0.01, 23.1], [-3.94, 2.86, 23.01], [-2.05, 5.96, 22.9], [-3.91, 5.86, 22.98], [-2.04, 7.79, 23.24], [-1.04, 4.51, 23.34], [0.33, 1.97, 23.13], [-5.37, 0.28, 6.88], [-9.53, 3.44, 6.77], [-7.84, 6.02, 6.78], [-9.68, 5.73, 6.65], [-7.63, 7.83, 6.54], [-7.58, 4.18, 6.51], [-5.42, 2.14, 6.62], [-6.64, 8.57, 8.16], [-6.66, 3.05, 8.18], [-4.81, 6.09, 8.26], [-6.7, 6.1, 8.32], [-4.71, 8.07, 8.15], [0.88, 4.14, 8.49], [-8.55, 2.0, 8.18], [-3.8, 8.55, 9.93], [-9.55, 2.96, 9.94], [-7.65, 6.05, 9.94], [-9.55, 6.18, 9.92], [-7.6, 8.07, 9.87], [-7.68, 4.1, 9.9], [-5.75, 1.94, 9.91], [-8.6, 0.01, 11.57], [-6.69, 3.03, 11.57], [-4.78, 6.06, 11.57], [-6.69, 6.07, 11.57], [-4.78, 8.02, 11.57], [-10.51, 4.11, 11.57], [-8.6, 1.97, 11.57], [-5.73, 0.01, 13.22], [-9.55, 3.03, 13.22], [-7.64, 6.06, 13.22], [-9.55, 6.07, 13.22], [-7.64, 8.02, 13.22], [-7.64, 4.11, 13.22], [-5.73, 1.97, 13.22], [-8.6, 0.01, 14.88], [-6.69, 3.03, 14.88], [-4.78, 6.06, 14.88], [-6.69, 6.07, 14.88], [-4.78, 8.02, 14.88], [-10.51, 4.11, 14.88], [-8.6, 1.97, 14.88], [-5.73, 0.01, 16.53], [-9.55, 3.03, 16.53], [-7.64, 6.06, 16.53], [-9.55, 6.07, 16.53], [-7.64, 8.02, 16.53], [-7.64, 4.11, 16.53], [-5.73, 1.97, 16.53], [-8.6, 0.01, 18.19], [-6.69, 3.03, 18.19], [-4.78, 6.06, 18.19], [-6.69, 6.07, 18.19], [-4.78, 8.02, 18.19], [-10.51, 4.11, 18.19], [-8.6, 1.97, 18.19], [-3.81, 8.58, 19.81], [-9.55, 3.05, 19.81], [-7.67, 6.04, 19.83], [-9.56, 6.14, 19.84], [-7.64, 8.03, 19.85], [-7.65, 4.09, 19.84], [-5.74, 1.95, 19.82], [-8.54, 0.05, 21.44], [-6.71, 2.93, 21.53], [-4.83, 5.95, 21.39], [-6.71, 6.02, 21.47], [-4.8, 7.94, 21.39], [-10.46, 4.22, 21.45], [-8.61, 2.01, 21.49], [-3.99, 8.25, 23.11], [-9.49, 3.28, 23.05], [-7.52, 6.08, 23.18], [-9.41, 6.3, 23.15], [-7.25, 8.04, 23.22], [-7.58, 4.12, 23.21], [-5.83, 1.67, 23.17], [-7.29, 6.11, 36.47], [-5.09, 5.67, 36.7], [-5.09, 5.67, 34.35], [-7.29, 6.1, 34.4], [-7.29, 6.1, 32.15], [-5.09, 5.67, 32.15], [-5.09, 5.69, 29.82], [-7.28, 6.1, 29.88], [-7.28, 6.11, 27.59], [-5.08, 5.69, 27.59], [-4.97, 5.69, 25.49], [-7.26, 6.08, 25.29], [-10.92, 0.1, 36.47], [-6.81, 8.25, 36.7], [-6.81, 8.25, 34.35], [-10.92, 0.1, 34.4], [-10.92, 0.1, 32.15], [-6.81, 8.25, 32.15], [-6.81, 8.25, 29.83], [-10.92, 0.1, 29.9], [-10.88, 0.05, 27.64], [-6.81, 8.24, 27.56], [-6.82, 8.29, 25.33], [-10.99, 0.07, 25.36], [-8.24, 1.82, 36.47], [-6.04, 1.39, 36.7], [-6.05, 1.39, 34.35], [-8.24, 1.82, 34.4], [-8.24, 1.82, 32.15], [-6.04, 1.39, 32.15], [-6.05, 1.39, 29.87], [-8.24, 1.81, 29.89], [-8.22, 1.8, 27.61], [-6.06, 1.41, 27.61], [-6.03, 1.44, 25.35], [-8.26, 1.82, 25.28], [-9.96, 4.39, 36.47], [-7.76, 3.96, 36.7], [-7.77, 3.96, 34.35], [-9.96, 4.39, 34.4], [-9.96, 4.39, 32.15], [-7.76, 3.96, 32.15], [-7.77, 3.96, 29.83], [-9.96, 4.38, 29.9], [-9.99, 4.38, 27.63], [-7.76, 3.96, 27.62], [-7.69, 3.93, 25.47], [-9.99, 4.32, 25.31], [-0.22, 6.96, 36.47], [-9.48, 6.53, 36.7], [-9.49, 6.53, 34.35], [-0.22, 6.96, 34.4], [-0.22, 6.96, 32.15], [-9.48, 6.53, 32.15], [-9.48, 6.52, 29.84], [-0.21, 6.96, 29.92], [-0.2, 6.89, 27.68], [-9.48, 6.51, 27.6], [-9.59, 6.47, 25.41], [-0.22, 6.94, 25.38], [-3.85, 0.96, 36.47], [-1.65, 0.53, 36.7], [-1.65, 0.53, 34.35], [-3.85, 0.96, 34.4], [-3.85, 0.96, 32.15], [-1.65, 0.53, 32.15], [-1.65, 0.52, 29.86], [-3.85, 0.96, 29.94], [-3.91, 0.97, 27.71], [-1.65, 0.52, 27.66], [-1.68, 0.53, 25.62], [-3.83, 1.0, 25.47], [-1.17, 2.68, 36.47], [-10.44, 2.25, 36.7], [-10.44, 2.24, 34.35], [-1.17, 2.67, 34.4], [-1.17, 2.67, 32.15], [-10.44, 2.24, 32.15], [-10.45, 2.24, 29.85], [-1.17, 2.67, 29.95], [-1.18, 2.72, 27.72], [-10.44, 2.22, 27.64], [-10.56, 2.2, 25.51], [-1.21, 2.64, 25.5], [-2.89, 5.25, 36.47], [-0.69, 4.82, 36.7], [-0.7, 4.82, 34.35], [-2.89, 5.25, 34.4], [-2.89, 5.25, 32.15], [-0.69, 4.82, 32.15], [-0.68, 4.82, 29.89], [-2.89, 5.25, 29.94], [-2.84, 5.27, 27.69], [-0.69, 4.8, 27.64], [-0.76, 4.76, 25.37], [-2.86, 5.27, 25.46], [-4.61, 7.82, 36.47], [-2.41, 7.39, 36.7], [-2.42, 7.39, 34.35], [-4.61, 7.82, 34.4], [-4.61, 7.82, 32.15], [-2.41, 7.39, 32.15], [-2.41, 7.39, 29.86], [-4.61, 7.82, 29.89], [-4.64, 7.87, 27.62], [-2.41, 7.41, 27.65], [-2.34, 7.47, 25.49], [-4.59, 7.85, 25.24], [-5.57, 3.53, 36.47], [-3.37, 3.1, 36.7], [-3.37, 3.1, 34.35], [-5.57, 3.53, 34.4], [-5.57, 3.53, 32.15], [-3.37, 3.1, 32.15], [-3.37, 3.11, 29.89], [-5.57, 3.54, 29.92], [-5.57, 3.52, 27.66], [-3.37, 3.11, 27.74], [-3.35, 3.09, 25.63], [-5.53, 3.57, 25.43]], "largest_force_eV_per_A": 0.053}, "notes_on_the_results": {"known_limit": "Against measurements of liquid metals on crystals with a gap, this method's works of separation did worse than predicting no change. They are those of ideal, clean faces, and can be many times the measured ones, above all on diamond, SiC and nitrides. Our DFT code often warns that a k-mesh, which is shifted off Γ, lacks the crystal's symmetry. For 107 bulk crystals with that warning, the HSE06 gaps were within 0.1 eV of VASP's. Its effect on the slabs is untested. ", "warnings": ["The Fermi level has reached r²SCAN's own conduction band, whose carriers hold it back, so the barriers are less sure. The edges are read just behind the relaxed atoms."]}, "run_times": ["structure search with the learned potential PET-MAD and D3 (274 atoms): 690 s on 16 vCPUs (AMD EPYC).", "r²SCAN+rVV10 potentials and edges of a bulk crystal in our DFT code (7 atoms): 7 s on 16 vCPUs (AMD EPYC).", "HSE06 band edges of a bulk crystal in our DFT code (7 atoms): 10 s on 16 vCPUs (AMD EPYC).", "r²SCAN+rVV10 relaxation of a slab in our DFT code, 3 runs (120 to 274 atoms): 156 to 2,064 s each on 16 vCPUs (Intel Xeon).", "r²SCAN+rVV10 single point of a slab in our DFT code (274 atoms): 320 s on 60 vCPUs (AMD EPYC).", "r²SCAN+rVV10 single point of a slab in our DFT code, 2 runs (120 to 154 atoms): 132 to 257 s each on 16 vCPUs (AMD EPYC, Intel Xeon)."]}